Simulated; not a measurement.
{"series": "Adsorption of the compounds MCl5 on hydroxylated monoclinic ZrO₂(-111), with 4.5 bridging OH per nm²", "what_changes": "the central atom M", "about": "These values are gathered from the members' own records, and the series may have further members that aren't given here. A pair of members is compared in the methods that have both. The methods disagree on it if two put it in opposite orders, each by more than any stated margin, and it's otherwise too close to tell if one is within that margin. Signs are counted likewise. A percentage is null where the mean size is within the margin. Agreement between methods doesn't show that they're right.", "quantities": [{"quantity": "adsorption energy, in eV", "methods_and_checks": ["Plane-wave PAW DFT, with one adsorbate in a periodic slab's cell. A learned potential proposed the poses, r²SCAN+rVV10 relaxed the best, and the other functionals took its lowest structure, which they relaxed again on metals and left as it was elsewhere, so another form may be lower in them. Each value is for the lowest structure found in which the adsorbate stays whole, counted from the clean slab and the free adsorbate, and is negative for binding. A member that reacted in every start, or in effect in its lowest structure, is missing. Reactions weren't searched for and no barrier was calculated, so a member with no remark on a lower product may be only metastable too. Members can also differ in their cell, as each one's coverage shows, and unlike surfaces in their slab's thickness and in how fully they're ended."], "members": [{"member": "NbCl5", "note": "0.8 per nm²; Nb bonded to the surface's O at 1.81 Å, hydrogen-bonded, with 1 O–H bond of the slab opened; its class is unchecked against measurements", "r²SCAN+rVV10": -2.9, "rev-vdW-DF2": -2.44, "RPBE-D3": -2.48, "HSE06-D3": -3.28, "ωB97M-V": -3.17}, {"member": "MoCl5", "note": "0.8 per nm²; Mo bonded to the surface's O at 1.75 Å, hydrogen-bonded, with 1 O–H bond of the slab opened; its class is unchecked against measurements", "r²SCAN+rVV10": -3.28, "rev-vdW-DF2": -2.78, "RPBE-D3": -2.87, "HSE06-D3": -3.7, "ωB97M-V": -3.57}, {"member": "TaCl5", "note": "0.8 per nm²; Ta bonded to the surface's O at 1.83 Å, hydrogen-bonded, with 1 O–H bond of the slab opened; its class is unchecked against measurements", "r²SCAN+rVV10": -2.95, "rev-vdW-DF2": -2.48, "RPBE-D3": -2.41, "HSE06-D3": -3.32, "ωB97M-V": -3.19}, {"member": "WCl5", "note": "0.8 per nm²; W bonded to the surface's O at 1.78 Å, hydrogen-bonded, with 1 O–H bond of the slab opened; its class is unchecked against measurements", "r²SCAN+rVV10": -3.38, "rev-vdW-DF2": -2.88, "RPBE-D3": -2.84, "HSE06-D3": -3.8, "ωB97M-V": -3.66}], "agreement": {"margin": 0.05, "all methods": {"on_each_member's_sign": {"agree": 4, "disagree": 0}, "on_each_pair's_order": {"agree": 4, "disagree": 0, "too_close_to_tell": 2}}, "rev-vdW-DF2 against r²SCAN+rVV10": {"on_each_member's_sign": {"agree": 4, "disagree": 0}, "on_each_pair's_order": {"agree": 5, "disagree": 0, "too_close_to_tell": 1}, "mean_difference": 0.483, "mean_absolute_difference_as_percent_of_the_mean_size": 15.4, "mean_absolute_difference_in_changes_between_members_as_percent_of_their_mean_size": 8.5}, "RPBE-D3 against r²SCAN+rVV10": {"on_each_member's_sign": {"agree": 4, "disagree": 0}, "on_each_pair's_order": {"agree": 4, "disagree": 0, "too_close_to_tell": 2}, "mean_difference": 0.477, "mean_absolute_difference_as_percent_of_the_mean_size": 15.3, "mean_absolute_difference_in_changes_between_members_as_percent_of_their_mean_size": 28.8}, "HSE06-D3 against r²SCAN+rVV10": {"on_each_member's_sign": {"agree": 4, "disagree": 0}, "on_each_pair's_order": {"agree": 5, "disagree": 0, "too_close_to_tell": 1}, "mean_difference": -0.397, "mean_absolute_difference_as_percent_of_the_mean_size": 12.7, "mean_absolute_difference_in_changes_between_members_as_percent_of_their_mean_size": 10.7}, "ωB97M-V against r²SCAN+rVV10": {"on_each_member's_sign": {"agree": 4, "disagree": 0}, "on_each_pair's_order": {"agree": 5, "disagree": 0, "too_close_to_tell": 1}, "mean_difference": -0.27, "mean_absolute_difference_as_percent_of_the_mean_size": 8.6, "mean_absolute_difference_in_changes_between_members_as_percent_of_their_mean_size": 9.0}}}]}